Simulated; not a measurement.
{"property": "migration barrier, by several methods", "host": "InP", "host_structure": "zinc-blende", "defect": "interstitial W", "charge": 1, "unpaired_electrons": 1, "definition": "The highest point of the lowest path that was found on which the guest can travel without end in at least one direction, counted from the defect's lowest form (a form is a relaxed local minimum), at a fixed charge and spin. As for diffusion in equilibrium, the path needn't pass through that form, though a guest that starts there has to get out of it first. The guest may take a host atom's site while that atom stays beside it (within 3.3 Å for the lowest form, unless the path has a lower one, and about 4.7 Å on the way, or 0.3 Å more in the larger cell). It leaves out the energy to form the defect, and any trapping at others. That path is r²SCAN's, for travel in all three dimensions. A rough first look in r²SCAN tried the charges +4, +3, +2, +1 and 0. This one was taken as the lowest of those over part of the gap. It needn't be the stable one at a given Fermi level.", "in_every_method": "The structures are r²SCAN's, in fixed supercells on the host's r²SCAN lattice, and the other methods' values are at those. A method shares the doubts of those that it builds on. There is no zero-point, thermal or spin–orbit term, and the two functionals have no added dispersion term. The number of unpaired electrons is held. A charged cell has a uniform background, and no correction, which would nearly cancel in a barrier.", "check_against_measurements": "The measured barriers were of guests and vacancies, mostly in silicon, all under 2.1 eV, and none of a halogen. RPA+ and CCSD(T) came no nearer than r²SCAN. The search can miss a lower form or path, which no later method would mend, and a measured barrier can include trapping or be along a harder direction.", "methods": [{"method": "r²SCAN", "program": "dft", "how": "Plane-wave PAW DFT, on the host's r²SCAN lattice, with the supercell fixed and all atoms free. Forms were relaxed from many starts and joined by climbing-image elastic bands, in r²SCAN at 420 eV, in 64 sites with 2×2×2 k-points. The search then went on from its low forms and hops in 216 sites with one mean-value k-point. In all it took 214 relaxations and 123 bands in r²SCAN. r²SCAN's barrier is from single points on the deciding structures, at 520 eV with 2×2×2 k-points. Those runs were made earlier, and aren't among the times below.", "known_error": "It missed 20 measured barriers in covalent semiconductors by 0.11 eV on average (at worst 0.75 too low).", "doubts": ["Some of these results are doubtful; see the notes after them."], "barrier_eV": 1.17, "notes_on_the_results": {"doubts": ["The search reached its limit of time before it had tried every likely hop, so a lower path is likelier than usual.", "If the spin changes on the way, to 3 unpaired electrons, the barrier in r²SCAN could be as low as 0.95 eV. The crossing between the spins wasn't calculated.", "If the spin changes on the way, to 3 unpaired electrons, the barrier in HSE06 could be as low as 0.78 eV. The crossing between the spins wasn't calculated. That was in the earlier runs, in which HSE06 also relaxed the structures."]}}, {"method": "HSE06", "program": "dft", "how": "r²SCAN's value, plus the change from r²SCAN to HSE06 in self-consistent single points, in 64 sites at 520 eV with 2×2×2 k-points.", "known_error": "It missed 20 measured barriers in covalent semiconductors by 0.14 eV on average (at worst 0.76 too low).", "barrier_eV": 1.11}, {"method": "RPA+ on r²SCAN's orbitals", "program": "dft", "how": "r²SCAN's value, plus the change from r²SCAN to exact exchange with random-phase correlation and a local short-range correction, evaluated once on r²SCAN's orbitals. That is for the whole cell of 64 sites at 500 eV, without the cores' correlation, at the one k-point (½, ½, 0).", "known_error": "It missed 19 measured barriers in covalent semiconductors by 0.11 eV on average (at worst 0.78 too low). Another k-point moved its change by up to 0.24 eV in a test with a small gap, and by 0.03 or less in four others.", "barrier_eV": 1.23, "each_run_with_its_scf": ["32.6 minutes on 32 vCPUs, with 26 GiB", "112.9 minutes on 32 vCPUs, with 26 GiB"]}, {"method": "RPA+ on HSE06's orbitals", "program": "dft", "how": "HSE06's value, plus the change from HSE06 to exact exchange with random-phase correlation and a local short-range correction, evaluated once on HSE06's orbitals. That is for the whole cell of 64 sites at 500 eV, without the cores' correlation, at the one k-point (½, ½, 0).", "known_error": "It missed 20 measured barriers in covalent semiconductors by 0.11 eV on average (at worst 0.77 too low). Other k-points moved its change by up to 0.05 eV in five hops in Si and Ge.", "barrier_eV": 1.22, "each_run_with_its_scf": ["41.4 minutes on 32 vCPUs, with 40 GiB", "32.5 minutes on 32 vCPUs, with 40 GiB"]}, {"method": "CCSD(T) embedded in RPA+", "program": "dft", "how": "The value in RPA+ on HSE06's orbitals, plus the change when coupled cluster with singles, doubles and perturbative triples replaces it for a region around the defect, in the same cell and at the same k-point. It keeps about 8 to 11 virtual natural orbitals for each occupied one, with an MP2 correction for more. The rest of the crystal stays in RPA+.", "known_error": "It missed 20 measured barriers in covalent semiconductors by 0.11 eV on average (at worst 0.73 too low). A larger region or more virtual orbitals moved it by up to 0.03 eV in five simple closed-shell hops.", "why_null": "It wasn't run, since a region of whole shells, with all the nearest neighbours of the atoms that change, would have over about 33 occupied orbitals, the limit that was set for these machines' memory.", "barrier_eV": null}], "structures": {"about": "r²SCAN's places in the smaller cell, in Å, of the atoms near the change, at the minimum and then at the saddle, where like atoms are paired by nearness. The saddle needn't lie beside the minimum, so the arrows needn't show a single hop, and an atom's periodic image may be nearer to the guest than the place that is shown.", "unit_cell_ang": [[5.907, 0.0, 0.0], [0.0, 5.907, 0.0], [0.0, 0.0, 5.907]], "supercell_ang": [[0.0, 0.0, 11.814], [11.814, 0.0, 0.0], [0.0, 11.814, 0.0]], "atoms": ["W 0.00 0.00 0.00 → -1.66 0.79 -0.80", "In -1.54 -1.56 1.57 → 0.48 -0.24 0.24", "P -1.34 -1.33 -1.49 → -1.57 -1.42 -1.73", "P -1.34 1.48 1.34 → -1.57 1.72 1.41", "P 1.46 -1.36 1.36 → 1.83 -1.65 1.65", "P 1.39 1.40 -1.40 → 1.50 1.47 -1.47", "P -4.33 1.56 -1.56 → -4.14 1.48 -1.48", "P -1.39 -1.40 4.29 → -1.41 -1.38 4.32", "P -1.39 -4.29 1.40 → -1.41 -4.32 1.37", "P -4.29 -1.39 1.40 → -4.36 -1.42 1.42", "In 0.41 -3.07 3.07 → 0.05 -2.96 2.96", "In -3.05 0.44 3.05 → -2.94 0.11 2.88", "In -3.04 -3.04 -0.44 → -2.94 -2.88 -0.11", "In -2.86 0.07 -3.03 → -2.96 -0.02 -3.37", "In -2.86 3.03 -0.07 → -2.96 3.37 0.02"]}, "run_times": ["r²SCAN single point, in the DFT code, 2 runs (65 atoms): 92 to 106 s each on 16 vCPUs (AMD EPYC).", "HSE06 single point, in the DFT code, 2 runs (65 atoms): 466 to 627 s each on 16 vCPUs (AMD EPYC).", "HSE06 single point, in the DFT code, 2 runs (65 atoms): 342 to 524 s each on 60 vCPUs (Intel Xeon).", "RPA+ single point on r²SCAN's orbitals, in the DFT code, 2 runs (65 atoms): 1,958 to 6,776 s each on 32 vCPUs (AMD EPYC, Intel Xeon).", "RPA+ single point on HSE06's orbitals, in the DFT code, 2 runs (65 atoms): 1,955 to 2,488 s each on 32 vCPUs (AMD EPYC)."]}